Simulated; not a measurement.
{"series": "Adsorption of HfCl4 on monoclinic HfO₂(-111), beyond DFT", "what_changes": "how the surface is ended", "about": "These values are gathered from the members' own records, and the series may have further members that aren't given here. A pair of members is compared in the methods that have both. The methods disagree on it if two put it in opposite orders, each by more than any stated margin, and it's otherwise too close to tell if one is within that margin. Signs are counted likewise. A percentage is null where the mean size is within the margin. Agreement between methods doesn't show that they're right.", "quantities": [{"quantity": "adsorption energy, in eV", "methods_and_checks": ["Plane-wave PAW DFT, with one adsorbate in a periodic slab's cell. A learned potential proposed the poses, r²SCAN+rVV10 relaxed the best, and the other functionals took its lowest structure, which they relaxed again on metals and left as it was elsewhere, so another form may be lower in them. Each value is for the lowest structure found in which the adsorbate stays whole, counted from the clean slab and the free adsorbate, and is negative for binding. A member that reacted in every start, or in effect in its lowest structure, is missing. Reactions weren't searched for and no barrier was calculated, so a member with no remark on a lower product may be only metastable too. Members can also differ in their cell, as each one's coverage shows, and unlike surfaces in their slab's thickness and in how fully they're ended. The methods beyond DFT are single points on r²SCAN+rVV10's structures. The RPA takes the whole slab and PBEsol's orbitals, and rSE adds renormalised single excitations. A CCSD(T)-corrected value is RPA+rSE's on the slab, or failing that r²SCAN+rVV10's, plus CCSD(T)'s difference from it on a capped cluster."], "members": [{"member": "bare monoclinic HfO₂(-111)", "note": "0.8 per nm²; Hf bonded to the surface's O at 1.99 Å, with 1 Hf–Cl bond much stretched; in r²SCAN+rVV10 its class is unchecked against measurements; its own record has a doubt; in RPA+rSE its class is unchecked against measurements", "RPA+rSE": -3.59, "RPA": -3.26, "r²SCAN+rVV10": -3.48, "rev-vdW-DF2": -2.89, "RPBE-D3": -2.49, "HSE06-D3": -3.72, "ωB97M-V": -3.75}, {"member": "chlorinated monoclinic HfO₂(-111), with 2.3 terminal Cl and 6.9 bridging Cl per nm²", "note": "0.8 per nm²; Hf bonded to the surface's Cl at 2.82 Å; in r²SCAN+rVV10 its class is unchecked against measurements; in RPA+rSE its class is unchecked against measurements", "RPA+rSE": -0.59, "RPA": -0.46, "r²SCAN+rVV10": -0.55, "rev-vdW-DF2": -0.44, "RPBE-D3": -0.42, "HSE06-D3": -0.78, "ωB97M-V": -0.63}, {"member": "fluorinated monoclinic HfO₂(-111), with 18.3 F per nm²", "note": "0.8 per nm²; Cl bonded to the surface's Hf at 2.48 Å, with 1 Hf–Cl bond much stretched, with 3 Hf–F bonds of the slab opened; counted from a metastable form of the clean slab; in r²SCAN+rVV10 its class is unchecked against measurements; its own record has a doubt; in RPA+rSE its class is unchecked against measurements", "RPA+rSE": -1.57, "RPA": -1.45, "r²SCAN+rVV10": -1.52, "rev-vdW-DF2": -1.1, "RPBE-D3": -0.78, "HSE06-D3": -1.71, "ωB97M-V": -1.63}, {"member": "hydroxylated monoclinic HfO₂(-111), with 2.3 terminal OH and 2.3 bridging OH per nm²", "note": "0.8 per nm²; Hf bonded to the surface's O at 2.01 Å, hydrogen-bonded, with 1 Hf–Cl bond much stretched, with 1 Hf–O bond of the slab opened; the search also met a lower product of a reaction, at -3.20 eV in r²SCAN+rVV10; in r²SCAN+rVV10 its class is unchecked against measurements; its own record has a doubt; in RPA+rSE its class is unchecked against measurements", "RPA+rSE": -3.17, "RPA": -2.97, "r²SCAN+rVV10": -3.18, "rev-vdW-DF2": -2.65, "RPBE-D3": -2.37, "HSE06-D3": -3.42, "ωB97M-V": -3.36}, {"member": "hydroxylated monoclinic HfO₂(-111), with 2.3 terminal OH, 2.3 bridging OH and 2.3 H₂O per nm²", "note": "0.8 per nm²; Hf bonded to the surface's O at 2.11 Å, hydrogen-bonded, with 1 O–H bond of the slab opened; in r²SCAN+rVV10 its class is unchecked against measurements; in RPA+rSE its class is unchecked against measurements", "RPA+rSE": -2.86, "RPA": -2.55, "r²SCAN+rVV10": -2.85, "rev-vdW-DF2": -2.27, "RPBE-D3": -1.99, "HSE06-D3": -3.01, "ωB97M-V": -3.05}], "agreement": {"margin": 0.05, "all methods": {"on_each_member's_sign": {"agree": 5, "disagree": 0}, "on_each_pair's_order": {"agree": 10, "disagree": 0}}, "RPA against RPA+rSE": {"on_each_member's_sign": {"agree": 5, "disagree": 0}, "on_each_pair's_order": {"agree": 10, "disagree": 0}, "mean_difference": 0.218, "mean_absolute_difference_as_percent_of_the_mean_size": 9.3, "mean_absolute_difference_in_changes_between_members_as_percent_of_their_mean_size": 7.9}, "r²SCAN+rVV10 against RPA+rSE": {"on_each_member's_sign": {"agree": 5, "disagree": 0}, "on_each_pair's_order": {"agree": 10, "disagree": 0}, "mean_difference": 0.04, "mean_absolute_difference_as_percent_of_the_mean_size": 1.9, "mean_absolute_difference_in_changes_between_members_as_percent_of_their_mean_size": 3.7}, "rev-vdW-DF2 against RPA+rSE": {"on_each_member's_sign": {"agree": 5, "disagree": 0}, "on_each_pair's_order": {"agree": 10, "disagree": 0}, "mean_difference": 0.486, "mean_absolute_difference_as_percent_of_the_mean_size": 20.6, "mean_absolute_difference_in_changes_between_members_as_percent_of_their_mean_size": 16.1}, "RPBE-D3 against RPA+rSE": {"on_each_member's_sign": {"agree": 5, "disagree": 0}, "on_each_pair's_order": {"agree": 10, "disagree": 0}, "mean_difference": 0.746, "mean_absolute_difference_as_percent_of_the_mean_size": 31.7, "mean_absolute_difference_in_changes_between_members_as_percent_of_their_mean_size": 25.5}, "HSE06-D3 against RPA+rSE": {"on_each_member's_sign": {"agree": 5, "disagree": 0}, "on_each_pair's_order": {"agree": 10, "disagree": 0}, "mean_difference": -0.172, "mean_absolute_difference_as_percent_of_the_mean_size": 7.3, "mean_absolute_difference_in_changes_between_members_as_percent_of_their_mean_size": 3.8}, "ωB97M-V against RPA+rSE": {"on_each_member's_sign": {"agree": 5, "disagree": 0}, "on_each_pair's_order": {"agree": 10, "disagree": 0}, "mean_difference": -0.128, "mean_absolute_difference_as_percent_of_the_mean_size": 5.4, "mean_absolute_difference_in_changes_between_members_as_percent_of_their_mean_size": 5.7}}}]}